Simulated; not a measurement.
{"property": "cleavage with guests", "host": "Si", "host_structure": "diamond-cubic", "plane": "(1 1 0)", "guest": "Ge on Si sites", "coverage": "1.19 per nm², which is 1 in 4 of the plane's own cells", "series": ["The cleavage of diamond-cubic Si on (1 1 0), with guests on Si sites, 1 in 4 cells", "The cleavage of diamond-cubic Si on (1 1 0), with Ge on Si sites"], "definition": "The guests lie in an ordered sheet at the cut. The work of separation is the energy to part the crystal at a cut, per unit area, and so is the sum of the two new faces' energies. The rigid one moves the two sides apart with no atom relaxed, and the traction is its slope with the opening. The relaxed work's change for each guest is the guest's energy on the new face less that in the crystal, which is the segregation energy in Rice and Wang's theory of embrittlement. A negative one weakens the crystal. The number of guests is fixed, as in a fast fracture, and every cell is neutral. The relaxed work takes them from their lowest form in the crystal to their lowest on a face, and the rigid one parts the crystal as it has relaxed around them. The rigid values are those of one cut. The cut one layer further along, or one that leaves the guests on the other half, can be weaker. Other defects of the same atoms in the crystal, such as an interstitial guest beside a vacancy, weren't searched, and may be lower. The z axis is the plane's normal, so a slab's upper face is (1 1 0).", "method": "r²SCAN in VASP 6.6.1 (a patched build), on 72 sites that are 17.3 Å thick, in a cell of 9.42 × 9.42 Å at 71°, with about 12.5 Å of vacuum once they're apart. The learned potential PET-MAD ranked the plane's cuts, of which r²SCAN's lowest was taken, and searched the clean faces for a reconstruction in this cell. It then relaxed the guest from the faces' outermost Si sites, and from each sort of Si site in the crystal, in 92 relaxations. r²SCAN relaxed the lowest forms, and every value and structure here is DFT's. In the crystal the plane's lattice and the cell's lean were held, and its height relaxed on the coarser mesh, so the traction at no opening isn't quite zero. Moments were tried with the guest on a face. Proposed forms in which a layer peels off, or a whole dense plane of a clean face slides onto other sites, were left out, since in a metastable crystal they begin another phase. The slab's middle, with 24 of its atoms, was held as in the crystal. The rest was relaxed on 8 k-points, and the energy is on 15 k-points, with Gaussian smearing of 0.1 eV and, where its faces differ, a dipole correction. A relaxation had that only if the slab has a gap and its two vacuum levels differ by over 1 eV. The closed cell has the same points in the plane, and its cut was opened by lengthening its third vector, with fewer points along that as it opens. All values are from plane waves to 600 eV and the PAW datasets Si and Ge_d_GW. Stresses were corrected for the basis's Pulay stress. Moments, parallel on each face, were tried on the atoms that lose bonds, in the rigid cut and in any low slab with a gap under 0.6 eV. A magnetic state is given if it's over 4 meV lower, so where moments are just setting in, a traction can be too high by a few per cent of the peak. PBEsol and r²SCAN+rVV10 repeated the key energies, and the traction at r²SCAN's peak, as single points on its structures, strained to their own lattices, but for r²SCAN+rVV10, which is on r²SCAN's. HSE06 repeated the relaxed work on the unstrained structures and 3 k-points, with r²SCAN's change to the finer mesh added. The other functionals had the starting moments of r²SCAN's magnetic states, and tried no others. Bader's charges are from critic2. Its grid moves them by up to 0.03 e among the perfect crystal's like atoms, whose mean is given. In Si's buckled faces they make the raised atoms positive, though those are usually held to take the electrons, so they aren't a measure of how the dangling bonds are filled. Neighbours are listed out to 2.87 Å, or to 1.22 times the nearest one's distance if that is more, and gaps are those on the k-mesh. There is no spin–orbit coupling, zero-point motion or temperature.", "known_errors": "Values of this sort haven't been checked against measurements. In a few tests, a finer k-mesh, a thicker slab or single points in a second code, our DFT code, moved a guest's change in the relaxed work by about 0.01 eV, or under 1% of its cell's work. A harder search of 9 random cases moved none by over 0.01 eV. Those forms are included, but a face, or a guest on a site, may have a lower one too. The changes in the rigid work and the traction depend far more on the guest's form, and on how it lies to the cut: with N in AlN, two equally low forms give the first as 0.0 and −1.0 eV. ", "doubts": ["Some of these results are doubtful; see the notes after them."], "change_in_the_relaxed_work_eV_per_guest": {"r2SCAN": -0.32, "PBEsol": -0.31, "r2SCAN+rVV10": -0.3, "HSE06": -0.32}, "agreement_on_that_change": "The methods agree on the sign. They span 0.02 eV, or 6% of their mean size.", "change_in_the_relaxed_work_percent": {"r2SCAN": -1.8, "PBEsol": -1.8, "r2SCAN+rVV10": -1.6, "HSE06": -1.8}, "change_in_the_rigid_work_eV_per_guest": {"r2SCAN": -0.2, "PBEsol": -0.2, "r2SCAN+rVV10": -0.21}, "change_in_the_peak_traction_percent": {"r2SCAN": -0.7, "PBEsol": -0.7, "r2SCAN+rVV10": -0.6}, "agreement_on_the_traction's_change": "Every method is within 1.5 percentage points of zero.", "relaxed_work_of_separation_J_per_m2": {"with_guests": {"r2SCAN": 3.41, "PBEsol": 3.16, "r2SCAN+rVV10": 3.67, "HSE06": 3.44}, "clean": {"r2SCAN": 3.47, "PBEsol": 3.22, "r2SCAN+rVV10": 3.73, "HSE06": 3.5}}, "peak_traction_GPa": {"with_guests": {"r2SCAN": 25.4, "PBEsol": 24.3, "r2SCAN+rVV10": 25.9}, "clean": {"r2SCAN": 25.6, "PBEsol": 24.4, "r2SCAN+rVV10": 26.0}}, "cut": {"bonds_broken_in_the_cell": "8 Si–Si of 2.36 Å", "outermost_atoms": "8 Si on both faces", "gap_between_its_atomic_planes_ang": 1.92}, "perfect_crystal_r2SCAN": {"space_group": "Fd-3m (227)", "conventional_cell_to_which_the_indices_refer": {"a_ang": 5.44}, "gap_eV": 0.8, "atoms": [{"element": "Si", "neighbours_ang": "4 Si at 2.356", "bader_charge_e": 0.0}]}, "guest_in_the_crystal_r2SCAN": {"distance_from_the_cut's_middle_ang": 0.96, "neighbours_ang": "4 Si at 2.393", "bader_charge_e": -0.41, "expansion_along_the_normal_ang": 0.01, "gap_eV": 0.8, "starts_on_the_coarser_mesh": [{"start": "one of the search's", "ended": "as the one given"}, {"start": "a shake of the best", "energy_eV": 0.0}], "structure": {"cell_ang": [[7.693, -5.44, 0.0], [7.693, 5.44, 0.0], [-1.923, -2.72, 17.319]], "atoms_ang": ["Si 3.843 5.434 0.968", "Si 1.919 1.366 0.966", "Si 5.770 8.160 2.897", "Si 3.843 4.075 2.888", "Si 7.693 10.880 4.812", "Si 5.770 6.800 4.818", "Si 9.617 13.599 6.736", "Si 7.694 9.519 6.735", "Si 11.540 16.319 8.660", "Si 9.617 12.239 8.659", "Si 13.462 19.038 10.582", "Si 11.540 14.961 10.583", "Si 15.382 21.760 12.503", "Si 13.467 17.675 12.504", "Si 17.306 24.474 14.427", "Si 15.383 20.406 14.427", "Si 17.315 23.121 16.356", "Si 7.696 5.434 0.969", "Si 5.770 1.360 0.961", "Si 9.612 8.160 2.893", "Si 7.697 4.075 2.890", "Si 11.541 10.878 4.811", "Si 9.615 6.797 4.813", "Si 13.463 13.599 6.741", "Si 11.540 9.519 6.732", "Si 15.387 16.319 8.659", "Si 13.464 12.239 8.662", "Si 17.310 19.040 10.584", "Si 15.389 14.958 10.581", "Si 19.233 21.759 12.509", "Si 17.312 17.682 12.506", "Si 21.160 24.474 14.427", "Si 19.234 20.400 14.433", "Si 23.087 27.202 16.357", "Si 21.152 23.121 16.356", "Si 11.534 5.448 0.967", "Si 9.621 1.367 0.966", "Si 13.463 8.159 2.887", "Si 11.541 4.082 2.887", "Si 15.385 10.878 4.813", "Si 13.464 6.800 4.810", "Si 17.309 13.599 6.736", "Si 15.387 9.519 6.735", "Si 19.233 16.319 8.655", "Si 17.310 12.239 8.658", "Si 21.156 19.040 10.585", "Si 19.234 14.960 10.576", "Si 23.084 21.760 12.503", "Si 21.156 17.682 12.508", "Si 24.997 24.488 14.429", "Si 23.085 20.407 14.427", "Si 26.926 27.201 16.357", "Si 24.974 23.143 16.356", "Si 15.392 5.448 0.967", "Si 13.463 1.339 0.992", "Si 17.314 8.160 2.893", "Si 15.386 4.082 2.887", "Si 19.234 10.880 4.813", "Si 17.312 6.798 4.813", "Si 21.156 13.599 6.736", "Si 19.234 9.519 6.735", "Si 23.079 16.319 8.660", "Si 21.157 12.238 8.658", "Si 25.004 19.038 10.583", "Si 23.078 14.957 10.581", "Si 26.927 21.759 12.499", "Si 25.000 17.675 12.504", "Si 28.856 24.488 14.430", "Si 26.927 20.379 14.401", "Si 30.766 27.203 16.357", "Si 28.880 23.143 16.357", "Ge 19.233 27.201 16.357"]}}, "guest_on_a_face_r2SCAN": {"face": "upper", "height_over_the_host's_outermost_atom_ang": 0.17, "neighbours_ang": "2 Si at 2.405, 1 Si at 2.476", "bader_charge_e": -0.09, "slab_gap_eV": 0.0, "work_function_eV": {"upper_face": 5.13, "lower_face": 5.16}, "starts_on_the_coarser_mesh": [{"start": "one of the search's", "energy_eV": 0.19, "face": "upper", "height_over_the_host's_outermost_atom_ang": 0.19, "neighbours_ang": "2 Si at 2.426, 1 Si at 2.514"}, {"start": "one of the search's", "ended": "as the one given"}, {"start": "one of the search's", "energy_eV": 0.12, "face": "upper", "height_over_the_host's_outermost_atom_ang": -0.69, "neighbours_ang": "1 Si at 2.360, 2 Si at 2.387"}, {"start": "a trial of moments", "energy_eV": 0.16, "face": "upper", "height_over_the_host's_outermost_atom_ang": 0.19, "neighbours_ang": "2 Si at 2.426, 1 Si at 2.512", "moment_muB": -0.01}, {"start": "a shake of the best", "energy_eV": 0.0}], "structure": {"cell_ang": [[7.693, -5.44, 0.0], [7.693, 5.44, 0.0], [0.0, 0.0, 27.9]], "atoms_ang": ["Si 3.845 5.839 6.764", "Si 1.921 1.508 6.063", "Si 5.768 8.131 8.122", "Si 3.845 4.032 8.191", "Si 7.692 10.890 10.099", "Si 5.768 6.812 10.084", "Si 9.615 13.600 12.020", "Si 7.692 9.520 12.020", "Si 11.538 16.320 13.943", "Si 9.615 12.240 13.943", "Si 13.462 19.040 15.867", "Si 11.538 14.960 15.867", "Si 15.389 21.745 17.805", "Si 13.459 17.670 17.790", "Si 17.315 24.541 19.694", "Si 15.390 20.424 19.768", "Si 17.315 22.727 21.110", "Si 7.691 5.839 6.765", "Si 5.768 1.508 6.063", "Si 9.615 8.131 8.122", "Si 7.692 4.032 8.190", "Si 11.538 10.890 10.100", "Si 9.615 6.812 10.084", "Si 13.462 13.600 12.020", "Si 11.538 9.520 12.020", "Si 15.385 16.320 13.943", "Si 13.462 12.240 13.943", "Si 17.308 19.040 15.867", "Si 15.385 14.960 15.867", "Si 19.232 21.743 17.806", "Si 17.303 17.669 17.782", "Si 21.148 24.541 19.694", "Si 19.232 20.411 19.761", "Si 23.094 27.058 21.820", "Si 21.148 22.727 21.110", "Si 11.538 5.839 6.765", "Si 9.615 1.508 6.063", "Si 13.461 8.131 8.122", "Si 11.538 4.032 8.191", "Si 15.385 10.890 10.099", "Si 13.462 6.812 10.084", "Si 17.308 13.600 12.020", "Si 15.385 9.520 12.020", "Si 19.232 16.320 13.943", "Si 17.308 12.240 13.943", "Si 21.155 19.040 15.867", "Si 19.232 14.960 15.867", "Si 23.074 21.745 17.805", "Si 21.160 17.669 17.782", "Si 25.001 24.507 19.700", "Si 23.073 20.424 19.768", "Si 26.925 27.056 21.806", "Si 25.001 22.714 21.154", "Si 15.385 5.839 6.765", "Si 13.461 1.508 6.063", "Si 17.308 8.131 8.122", "Si 15.385 4.032 8.190", "Si 19.232 10.890 10.100", "Si 17.308 6.812 10.084", "Si 21.155 13.600 12.020", "Si 19.232 9.520 12.020", "Si 23.078 16.320 13.943", "Si 21.155 12.240 13.943", "Si 25.002 19.040 15.867", "Si 23.078 14.960 15.867", "Si 26.925 21.759 17.797", "Si 25.004 17.670 17.790", "Si 28.849 24.507 19.700", "Si 26.925 20.455 19.759", "Si 30.756 27.058 21.820", "Si 28.848 22.714 21.154", "Ge 19.232 26.974 21.986"]}}, "clean_slab_r2SCAN": {"slab_gap_eV": 0.0, "work_function_eV": 5.16, "largest_move_from_the_crystal's_sites_ang": 0.65}, "rigid_opening_with_guests_r2SCAN": {"columns": ["opening_ang", "energy_J_per_m2", "traction_GPa", "gap_eV", "largest_moment_muB"], "rows": ["0 | 0.0 | -0.02 | 0.8 | –", "0.25 | 0.239 | 17.0 | 0.74 | –", "0.45 | 0.649 | 23.1 | 0.68 | –", "0.65 | 1.138 | 25.3 | 0.54 | –", "0.72 | 1.316 | 25.4 | 0.48 | –", "0.9 | 1.77 | 24.8 | 0.31 | –", "1.4 | 2.868 | 18.0 | 0.0 | –", "2.2 | 3.655 | 3.73 | 0.0 | 0.27", "apart | 3.859 | – | 0.0 | 0.3"]}, "rigid_opening_clean_r2SCAN": {"columns": ["opening_ang", "energy_J_per_m2", "traction_GPa", "gap_eV", "largest_moment_muB"], "rows": ["0 | 0.0 | 0.0 | 0.82 | –", "0.25 | 0.24 | 17.1 | 0.75 | –", "0.45 | 0.652 | 23.3 | 0.69 | –", "0.65 | 1.145 | 25.5 | 0.56 | –", "0.73 | 1.349 | 25.6 | 0.49 | –", "0.9 | 1.781 | 24.9 | 0.33 | –", "1.4 | 2.888 | 18.2 | 0.0 | –", "2.2 | 3.687 | 3.78 | 0.0 | 0.22", "apart | 3.897 | – | 0.0 | 0.24"]}, "notes_on_the_results": {"doubts": ["Even in the plane's own cell, the clean faces are a reconstruction that the search found, and which may need heat to form. Relaxed as they were cut, their work without spin is 0.48 J/m², or 14%, higher."]}, "run_times": ["r²SCAN relaxation of the crystal, in VASP (2 atoms): 70 s on 16 vCPUs (AMD EPYC).", "a search of cuts and their faces on the learned potential PET-MAD (18 atoms): 143 s on 16 vCPUs (AMD EPYC).", "r²SCAN relaxation of a slab, in VASP, 5 runs (18 atoms): 168 to 2,052 s each on 16 vCPUs (AMD EPYC).", "r²SCAN trial of moments, in VASP (18 atoms): 282 s on 16 vCPUs (AMD EPYC).", "r²SCAN relaxation of a slab, from a shake, in VASP (18 atoms): 363 s on 16 vCPUs (AMD EPYC).", "a search of faces in a wider cell on the learned potential PET-MAD (72 atoms): 863 s on 16 vCPUs (AMD EPYC).", "r²SCAN relaxation of a slab, in VASP, 5 runs (72 atoms): 643 to 4,443 s each on 32 vCPUs (AMD EPYC, Intel Xeon).", "r²SCAN trial of moments, in VASP, 7 runs (72 atoms): 1,938 to 4,907 s each on 32 vCPUs (AMD EPYC, Intel Xeon).", "r²SCAN relaxation of a slab, from a shake, in VASP, 2 runs (72 atoms): 2,056 to 3,238 s each on 32 vCPUs (AMD EPYC, Intel Xeon).", "a search of a guest's sites on the learned potential PET-MAD (72 atoms): 374 s on 16 vCPUs (Intel Xeon).", "r²SCAN single point of the closed cell, in VASP, 5 runs (72 atoms): 142 to 1,520 s each on 32 vCPUs (AMD EPYC, Intel Xeon).", "r²SCAN single point of a slab, in VASP, 6 runs (72 atoms): 518 to 7,535 s each on 32 vCPUs (AMD EPYC, Intel Xeon).", "r²SCAN single point of a partly opened cut, in VASP, 14 runs (72 atoms): 776 to 5,798 s each on 32 vCPUs (AMD EPYC, Intel Xeon).", "PBEsol relaxation of the crystal, in VASP (2 atoms): 32 s on 16 vCPUs (AMD EPYC).", "PBEsol single point of the closed cell, in VASP, 2 runs (72 atoms): 424 to 592 s each on 32 vCPUs (AMD EPYC, Intel Xeon).", "PBEsol single point of a slab, in VASP, 6 runs (72 atoms): 436 to 1,964 s each on 32 vCPUs (AMD EPYC, Intel Xeon).", "PBEsol single point of a partly opened cut, in VASP, 2 runs (72 atoms): 519 to 722 s each on 32 vCPUs (AMD EPYC, Intel Xeon).", "r²SCAN+rVV10 single point of the closed cell, in VASP, 2 runs (72 atoms): 490 to 1,872 s each on 32 vCPUs (AMD EPYC, Intel Xeon).", "r²SCAN+rVV10 single point of a slab, in VASP, 4 runs (72 atoms): 1,529 to 3,713 s each on 32 vCPUs (AMD EPYC, Intel Xeon).", "r²SCAN+rVV10 single point of a partly opened cut, in VASP, 2 runs (72 atoms): 1,199 to 1,579 s each on 32 vCPUs (AMD EPYC, Intel Xeon).", "HSE06 single point of the closed cell, in VASP, 2 runs (72 atoms): 1,083 to 1,345 s each on 32 vCPUs (AMD EPYC, Intel Xeon).", "HSE06 single point of a slab, in VASP, 2 runs (72 atoms): 1,965 to 3,353 s each on 32 vCPUs (AMD EPYC, Intel Xeon).", "r²SCAN relaxation of the crystal with its guest, in VASP (72 atoms): 807 s on 32 vCPUs (AMD EPYC).", "r²SCAN relaxation of the crystal with its guest, from a shake, in VASP (72 atoms): 1,529 s on 32 vCPUs (AMD EPYC)."]}